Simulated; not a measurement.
{"series": "Thermal ALD from Ir(cod)Cp and CH3OH", "what_changes": "the film or its face", "about": "These values are gathered from the members' own records, and the series may have further members that aren't given here. A pair of members is compared in the methods that have both. The methods disagree on it if two put it in opposite orders, each by more than any stated margin, and it's otherwise too close to tell if one is within that margin. Signs are counted likewise. A percentage is null where the mean size is within the margin. Agreement between methods doesn't show that they're right.", "quantities": [{"quantity": "the lowest temperature at which one dose of the precursor by itself leaves a C atom a nm² in broken ligands, in K", "methods_and_checks": ["Our own mean-field simulations of thermal ALD on one face of the film, every 25 °C from 50 to 650 °C, with rate constants from plane-wave DFT: rev-vdW-DF2's structures and vibrations, and each functional's single points. Doses are 10 Pa of the precursor for 2 s and 100 Pa of each co-reactant for 10 s. optB88-vdW is close kin to rev-vdW-DF2, and RPBE has no dispersion, which can give a molecule a false barrier to landing. The model has only the film's own surface and buries free carbon only where a quantity says so, so it can miss the decomposition that ends a real window. It assumes that by-products never return, so that an uphill cycle can run, that a dose of Si or B limits itself, and that just one layer of a compound film can react in a cycle, and mixes freely. It also assumes that H and a co-reactant's own species don't crowd the precursor's, though in DFT's layers they do. Many windows rest on that, so a note gives rev-vdW-DF2's value with shared crowding where it differs. Each cycle has its own list of steps, whose choice can change a carbon-bearing precursor's growth hundreds of times, and decide whether there is any. A full layer can jam, since a step's products need their whole size in it, which can give a false lack of growth. Growth can be very sensitive to those sizes: making one residue 7% smaller cut one cycle's a hundredfold, and giving fragments that differ only in H their own sizes, in place of one, moved some onsets by over 200 K, in several functionals alike. Growth counts as the film's where it's near its composition, the precursor doesn't go on depositing with its residues, and no one foreign solid stays favoured, with over one atom a nm² of its foreign elements on the face, through all the doses (in unlimited growth, the precursor's) of the last cycle, or of most of the last ones where they swing. One usually is after some dose, so a real film may be impure. Growth doesn't count as self-limited where a longer dose of the precursor, or of a co-reactant with Al or Zn, was found to raise the deposit steeply, to several layers. All four functionals put every checked deposition from a halide, a carbonyl or RuO4 too far uphill, by about half of its enthalpy's mean size, so a lack of growth, or etching, may be false even where they agree. This model missed our pass mark against published processes (70% of each outcome right, and temperatures within 50 K, better than guessing their median and 75% in order). So did an earlier version, whose cases guided its changes. It ran at its own doses, on flat faces, and is fitted to no case, but wasn't built blind to any. Growth counted, self-limited or not, at any temperature that the paper tried, unless one foreign solid stayed favoured. The figures are rev-vdW-DF2's. Its new cases are too few for a pass. Of 6 processes that grew the metal, it grew it in 3, but all of those are just old cases with one more dose. In 6 that grew an oxide or a nitride, it grew no metal, but nothing else either. For 7 precursors, its temperatures of decomposition were a mean 219 K from the published ones (42% of the absolute temperature; +162 K with its sign), or 120 K (23%; +40 K) if their carbon can become graphite, against 85 K for guessing their median. Many of the published ones are only upper bounds, and one is disputed. On the old cases, which are no test of the changes, it grew the metal in 19 of the 24 that did (RPBE in 4, and rev-vdW-DF2 in 2 if every adsorbate crowds every other), and wrongly in 3 of the 11 that didn't. It was off by 78 K (16%; +58 K) in 18 lowest reported temperatures of growth, against 47 K for guessing, and by 267 K (50%; +255 K) in 8 of decomposition, or 126 K (24%; +37 K) with graphite, against 86 K. Temperatures outside 50 to 650 °C count as those ends, and without graphite 9 of the 15 precursors didn't decompose below 650 °C. Most of the processes that grew the metal burn the ligands of Ru, Rh or Ir, and none confirms the model's growth from a chloride, or of a silicide or an aluminide. The model also missed our pass mark on published processes for Co, Cu, Ni, Pt, W and four nitrides, with no silicide or aluminide among them. They were listed beforehand, but the model was then changed after runs on closely related cycles, and a few weren't calculated. In rev-vdW-DF2 it grew the metal in 13 of 15 that did (7 if every adsorbate crowds every other, and 4 in RPBE), though two of those were only a Cu precursor's own decomposition. The count stayed at 13 until more of nitrogen's steps were added, which made it 14, but that came after these results had been seen, so the gain is no test. It grew the metal in just 2 of 12 more that had been set aside as poorer tests. It grew a conducting nitride in 2 of 10 that did, and only from 450 °C. Of 28 that gave an oxide, another nitride or nothing, it wrongly grew the conductor in 11 (4 with that crowding), and nothing in 14. With O₂ or O₃ as the only co-reactant, all 12 processes of Co, Cu, Ni and W really gave oxides, but it gave the metal in 7. It was off by a mean 122 K (23% of the absolute temperature; +89 K with its sign) in 11 lowest reported temperatures of growth, most of all on the nitrides, against 79 K for guessing their median. In 11 temperatures of decomposition, many only bounds and none on Cu or Ni, it was off by 264 K (51%; +264 K), or 135 K (26%; +84 K) with graphite, against 66 K. Those figures count as 650 °C the 2 that didn't grow below that, and the 7 that didn't decompose (1 with graphite)."], "members": [{"member": "Ir(100)", "note": "Perhaps lower in rev-vdW-DF2, r²SCAN+rVV10 and optB88-vdW. The precursor's carbon has no sink in the model's main runs, so any that stays shuts the face, and limits the growth by assumption. A lack of deposition by the precursor alone, or a window's upper end, is therefore no sign that it's stable. In the other limit, if its carbon can also become graphite with no barrier, which may be too easy, the precursor alone first goes on depositing at 300 °C in rev-vdW-DF2. Only bare C atoms and chains become graphite, so any other fragments can jam the face, and delay that by over 100 K.", "rev-vdW-DF2": 323.0, "r²SCAN+rVV10": 323.0, "optB88-vdW": 323.0, "RPBE": 773.0}, {"member": "Ir(111)", "note": "None up to 923 K in RPBE. Perhaps lower in rev-vdW-DF2, r²SCAN+rVV10 and optB88-vdW. The precursor's carbon has no sink in the model's main runs, so any that stays shuts the face, and limits the growth by assumption. A lack of deposition by the precursor alone, or a window's upper end, is therefore no sign that it's stable. In the other limit, if its carbon can also become graphite with no barrier, which may be too easy, the precursor alone first goes on depositing at 450 °C in rev-vdW-DF2. Only bare C atoms and chains become graphite, so any other fragments can jam the face, and delay that by over 100 K.", "rev-vdW-DF2": 323.0, "r²SCAN+rVV10": 323.0, "optB88-vdW": 323.0}, {"member": "Ir(211)", "note": "Perhaps lower in rev-vdW-DF2, r²SCAN+rVV10, optB88-vdW and RPBE. In the model all sites are alike, and each fragment and top has the best place that was found, so on this face every site can act as the step's edge, and the terraces have no paths of their own. As the precursor lands, a ligand already lets go of much of its hold on the metal, so its binding includes that, and its first barriers aren't those of the whole molecule. Whether a search finds such a form is partly chance, and can make similar precursors' binding differ by over 2 eV. The precursor's carbon has no sink in the model's main runs, so any that stays shuts the face, and limits the growth by assumption. A lack of deposition by the precursor alone, or a window's upper end, is therefore no sign that it's stable. In the other limit, if its carbon can also become graphite with no barrier, which may be too easy, the precursor alone first goes on depositing at 400 °C in rev-vdW-DF2. Only bare C atoms and chains become graphite, so any other fragments can jam the face, and delay that by over 100 K.", "rev-vdW-DF2": 323.0, "r²SCAN+rVV10": 323.0, "optB88-vdW": 323.0, "RPBE": 323.0}], "agreement": {"margin": 25.0, "all methods but RPBE": {"on_each_member's_sign": {"agree": 3, "disagree": 0}, "on_each_pair's_order": {"agree": 0, "disagree": 0, "too_close_to_tell": 3}}, "all methods": {"on_each_member's_sign": {"agree": 3, "disagree": 0}, "on_each_pair's_order": {"agree": 0, "disagree": 0, "too_close_to_tell": 3}}, "r²SCAN+rVV10 against rev-vdW-DF2": {"on_each_member's_sign": {"agree": 3, "disagree": 0}, "on_each_pair's_order": {"agree": 0, "disagree": 0, "too_close_to_tell": 3}, "mean_difference": 0.0, "mean_absolute_difference_as_percent_of_the_mean_size": 0.0, "mean_absolute_difference_in_changes_between_members_as_percent_of_their_mean_size": null}, "optB88-vdW against rev-vdW-DF2": {"on_each_member's_sign": {"agree": 3, "disagree": 0}, "on_each_pair's_order": {"agree": 0, "disagree": 0, "too_close_to_tell": 3}, "mean_difference": 0.0, "mean_absolute_difference_as_percent_of_the_mean_size": 0.0, "mean_absolute_difference_in_changes_between_members_as_percent_of_their_mean_size": null}, "RPBE against rev-vdW-DF2": {"on_each_member's_sign": {"agree": 2, "disagree": 0}, "on_each_pair's_order": {"agree": 0, "disagree": 0, "too_close_to_tell": 1}, "mean_difference": 225.0, "mean_absolute_difference_as_percent_of_the_mean_size": 69.7, "mean_absolute_difference_in_changes_between_members_as_percent_of_their_mean_size": null}}}, {"quantity": "the lowest temperature at which the precursor by itself goes on depositing if its carbon can also become graphite with no barrier, in K", "methods_and_checks": ["Our own mean-field simulations of thermal ALD on one face of the film, every 25 °C from 50 to 650 °C, with rate constants from plane-wave DFT: rev-vdW-DF2's structures and vibrations, and each functional's single points. Doses are 10 Pa of the precursor for 2 s and 100 Pa of each co-reactant for 10 s. optB88-vdW is close kin to rev-vdW-DF2, and RPBE has no dispersion, which can give a molecule a false barrier to landing. The model has only the film's own surface and buries free carbon only where a quantity says so, so it can miss the decomposition that ends a real window. It assumes that by-products never return, so that an uphill cycle can run, that a dose of Si or B limits itself, and that just one layer of a compound film can react in a cycle, and mixes freely. It also assumes that H and a co-reactant's own species don't crowd the precursor's, though in DFT's layers they do. Many windows rest on that, so a note gives rev-vdW-DF2's value with shared crowding where it differs. Each cycle has its own list of steps, whose choice can change a carbon-bearing precursor's growth hundreds of times, and decide whether there is any. A full layer can jam, since a step's products need their whole size in it, which can give a false lack of growth. Growth can be very sensitive to those sizes: making one residue 7% smaller cut one cycle's a hundredfold, and giving fragments that differ only in H their own sizes, in place of one, moved some onsets by over 200 K, in several functionals alike. Growth counts as the film's where it's near its composition, the precursor doesn't go on depositing with its residues, and no one foreign solid stays favoured, with over one atom a nm² of its foreign elements on the face, through all the doses (in unlimited growth, the precursor's) of the last cycle, or of most of the last ones where they swing. One usually is after some dose, so a real film may be impure. Growth doesn't count as self-limited where a longer dose of the precursor, or of a co-reactant with Al or Zn, was found to raise the deposit steeply, to several layers. All four functionals put every checked deposition from a halide, a carbonyl or RuO4 too far uphill, by about half of its enthalpy's mean size, so a lack of growth, or etching, may be false even where they agree. This model missed our pass mark against published processes (70% of each outcome right, and temperatures within 50 K, better than guessing their median and 75% in order). So did an earlier version, whose cases guided its changes. It ran at its own doses, on flat faces, and is fitted to no case, but wasn't built blind to any. Growth counted, self-limited or not, at any temperature that the paper tried, unless one foreign solid stayed favoured. The figures are rev-vdW-DF2's. Its new cases are too few for a pass. Of 6 processes that grew the metal, it grew it in 3, but all of those are just old cases with one more dose. In 6 that grew an oxide or a nitride, it grew no metal, but nothing else either. For 7 precursors, its temperatures of decomposition were a mean 219 K from the published ones (42% of the absolute temperature; +162 K with its sign), or 120 K (23%; +40 K) if their carbon can become graphite, against 85 K for guessing their median. Many of the published ones are only upper bounds, and one is disputed. On the old cases, which are no test of the changes, it grew the metal in 19 of the 24 that did (RPBE in 4, and rev-vdW-DF2 in 2 if every adsorbate crowds every other), and wrongly in 3 of the 11 that didn't. It was off by 78 K (16%; +58 K) in 18 lowest reported temperatures of growth, against 47 K for guessing, and by 267 K (50%; +255 K) in 8 of decomposition, or 126 K (24%; +37 K) with graphite, against 86 K. Temperatures outside 50 to 650 °C count as those ends, and without graphite 9 of the 15 precursors didn't decompose below 650 °C. Most of the processes that grew the metal burn the ligands of Ru, Rh or Ir, and none confirms the model's growth from a chloride, or of a silicide or an aluminide. The model also missed our pass mark on published processes for Co, Cu, Ni, Pt, W and four nitrides, with no silicide or aluminide among them. They were listed beforehand, but the model was then changed after runs on closely related cycles, and a few weren't calculated. In rev-vdW-DF2 it grew the metal in 13 of 15 that did (7 if every adsorbate crowds every other, and 4 in RPBE), though two of those were only a Cu precursor's own decomposition. The count stayed at 13 until more of nitrogen's steps were added, which made it 14, but that came after these results had been seen, so the gain is no test. It grew the metal in just 2 of 12 more that had been set aside as poorer tests. It grew a conducting nitride in 2 of 10 that did, and only from 450 °C. Of 28 that gave an oxide, another nitride or nothing, it wrongly grew the conductor in 11 (4 with that crowding), and nothing in 14. With O₂ or O₃ as the only co-reactant, all 12 processes of Co, Cu, Ni and W really gave oxides, but it gave the metal in 7. It was off by a mean 122 K (23% of the absolute temperature; +89 K with its sign) in 11 lowest reported temperatures of growth, most of all on the nitrides, against 79 K for guessing their median. In 11 temperatures of decomposition, many only bounds and none on Cu or Ni, it was off by 264 K (51%; +264 K), or 135 K (26%; +84 K) with graphite, against 66 K. Those figures count as 650 °C the 2 that didn't grow below that, and the 7 that didn't decompose (1 with graphite)."], "members": [{"member": "Ir(100)", "note": "No temperature can be given in RPBE. The precursor's carbon has no sink in the model's main runs, so any that stays shuts the face, and limits the growth by assumption. A lack of deposition by the precursor alone, or a window's upper end, is therefore no sign that it's stable. In the other limit, if its carbon can also become graphite with no barrier, which may be too easy, the precursor alone first goes on depositing at 300 °C in rev-vdW-DF2. Only bare C atoms and chains become graphite, so any other fragments can jam the face, and delay that by over 100 K.", "rev-vdW-DF2": 573.0, "r²SCAN+rVV10": 573.0, "optB88-vdW": 598.0}, {"member": "Ir(111)", "note": "No temperature can be given in RPBE. With shared crowding, 698 K. The precursor's carbon has no sink in the model's main runs, so any that stays shuts the face, and limits the growth by assumption. A lack of deposition by the precursor alone, or a window's upper end, is therefore no sign that it's stable. In the other limit, if its carbon can also become graphite with no barrier, which may be too easy, the precursor alone first goes on depositing at 450 °C in rev-vdW-DF2. Only bare C atoms and chains become graphite, so any other fragments can jam the face, and delay that by over 100 K.", "rev-vdW-DF2": 723.0, "r²SCAN+rVV10": 773.0, "optB88-vdW": 748.0}, {"member": "Ir(211)", "note": "With shared crowding, 648 K. In the model all sites are alike, and each fragment and top has the best place that was found, so on this face every site can act as the step's edge, and the terraces have no paths of their own. As the precursor lands, a ligand already lets go of much of its hold on the metal, so its binding includes that, and its first barriers aren't those of the whole molecule. Whether a search finds such a form is partly chance, and can make similar precursors' binding differ by over 2 eV. The precursor's carbon has no sink in the model's main runs, so any that stays shuts the face, and limits the growth by assumption. A lack of deposition by the precursor alone, or a window's upper end, is therefore no sign that it's stable. In the other limit, if its carbon can also become graphite with no barrier, which may be too easy, the precursor alone first goes on depositing at 400 °C in rev-vdW-DF2. Only bare C atoms and chains become graphite, so any other fragments can jam the face, and delay that by over 100 K.", "rev-vdW-DF2": 673.0, "r²SCAN+rVV10": 673.0, "optB88-vdW": 673.0, "RPBE": 573.0}], "agreement": {"margin": 25.0, "all methods but RPBE": {"on_each_member's_sign": {"agree": 3, "disagree": 0}, "on_each_pair's_order": {"agree": 3, "disagree": 0}}, "all methods": {"on_each_member's_sign": {"agree": 3, "disagree": 0}, "on_each_pair's_order": {"agree": 3, "disagree": 0}}, "r²SCAN+rVV10 against rev-vdW-DF2": {"on_each_member's_sign": {"agree": 3, "disagree": 0}, "on_each_pair's_order": {"agree": 3, "disagree": 0}, "mean_difference": 16.7, "mean_absolute_difference_as_percent_of_the_mean_size": 2.5, "mean_absolute_difference_in_changes_between_members_as_percent_of_their_mean_size": 33.3}, "optB88-vdW against rev-vdW-DF2": {"on_each_member's_sign": {"agree": 3, "disagree": 0}, "on_each_pair's_order": {"agree": 3, "disagree": 0}, "mean_difference": 16.7, "mean_absolute_difference_as_percent_of_the_mean_size": 2.5, "mean_absolute_difference_in_changes_between_members_as_percent_of_their_mean_size": 16.7}}}, {"quantity": "the width of the film's window of self-limited growth up to 400 °C, in K (25 for each temperature in it)", "methods_and_checks": ["Our own mean-field simulations of thermal ALD on one face of the film, every 25 °C from 50 to 650 °C, with rate constants from plane-wave DFT: rev-vdW-DF2's structures and vibrations, and each functional's single points. Doses are 10 Pa of the precursor for 2 s and 100 Pa of each co-reactant for 10 s. optB88-vdW is close kin to rev-vdW-DF2, and RPBE has no dispersion, which can give a molecule a false barrier to landing. The model has only the film's own surface and buries free carbon only where a quantity says so, so it can miss the decomposition that ends a real window. It assumes that by-products never return, so that an uphill cycle can run, that a dose of Si or B limits itself, and that just one layer of a compound film can react in a cycle, and mixes freely. It also assumes that H and a co-reactant's own species don't crowd the precursor's, though in DFT's layers they do. Many windows rest on that, so a note gives rev-vdW-DF2's value with shared crowding where it differs. Each cycle has its own list of steps, whose choice can change a carbon-bearing precursor's growth hundreds of times, and decide whether there is any. A full layer can jam, since a step's products need their whole size in it, which can give a false lack of growth. Growth can be very sensitive to those sizes: making one residue 7% smaller cut one cycle's a hundredfold, and giving fragments that differ only in H their own sizes, in place of one, moved some onsets by over 200 K, in several functionals alike. Growth counts as the film's where it's near its composition, the precursor doesn't go on depositing with its residues, and no one foreign solid stays favoured, with over one atom a nm² of its foreign elements on the face, through all the doses (in unlimited growth, the precursor's) of the last cycle, or of most of the last ones where they swing. One usually is after some dose, so a real film may be impure. Growth doesn't count as self-limited where a longer dose of the precursor, or of a co-reactant with Al or Zn, was found to raise the deposit steeply, to several layers. All four functionals put every checked deposition from a halide, a carbonyl or RuO4 too far uphill, by about half of its enthalpy's mean size, so a lack of growth, or etching, may be false even where they agree. This model missed our pass mark against published processes (70% of each outcome right, and temperatures within 50 K, better than guessing their median and 75% in order). So did an earlier version, whose cases guided its changes. It ran at its own doses, on flat faces, and is fitted to no case, but wasn't built blind to any. Growth counted, self-limited or not, at any temperature that the paper tried, unless one foreign solid stayed favoured. The figures are rev-vdW-DF2's. Its new cases are too few for a pass. Of 6 processes that grew the metal, it grew it in 3, but all of those are just old cases with one more dose. In 6 that grew an oxide or a nitride, it grew no metal, but nothing else either. For 7 precursors, its temperatures of decomposition were a mean 219 K from the published ones (42% of the absolute temperature; +162 K with its sign), or 120 K (23%; +40 K) if their carbon can become graphite, against 85 K for guessing their median. Many of the published ones are only upper bounds, and one is disputed. On the old cases, which are no test of the changes, it grew the metal in 19 of the 24 that did (RPBE in 4, and rev-vdW-DF2 in 2 if every adsorbate crowds every other), and wrongly in 3 of the 11 that didn't. It was off by 78 K (16%; +58 K) in 18 lowest reported temperatures of growth, against 47 K for guessing, and by 267 K (50%; +255 K) in 8 of decomposition, or 126 K (24%; +37 K) with graphite, against 86 K. Temperatures outside 50 to 650 °C count as those ends, and without graphite 9 of the 15 precursors didn't decompose below 650 °C. Most of the processes that grew the metal burn the ligands of Ru, Rh or Ir, and none confirms the model's growth from a chloride, or of a silicide or an aluminide. The model also missed our pass mark on published processes for Co, Cu, Ni, Pt, W and four nitrides, with no silicide or aluminide among them. They were listed beforehand, but the model was then changed after runs on closely related cycles, and a few weren't calculated. In rev-vdW-DF2 it grew the metal in 13 of 15 that did (7 if every adsorbate crowds every other, and 4 in RPBE), though two of those were only a Cu precursor's own decomposition. The count stayed at 13 until more of nitrogen's steps were added, which made it 14, but that came after these results had been seen, so the gain is no test. It grew the metal in just 2 of 12 more that had been set aside as poorer tests. It grew a conducting nitride in 2 of 10 that did, and only from 450 °C. Of 28 that gave an oxide, another nitride or nothing, it wrongly grew the conductor in 11 (4 with that crowding), and nothing in 14. With O₂ or O₃ as the only co-reactant, all 12 processes of Co, Cu, Ni and W really gave oxides, but it gave the metal in 7. It was off by a mean 122 K (23% of the absolute temperature; +89 K with its sign) in 11 lowest reported temperatures of growth, most of all on the nitrides, against 79 K for guessing their median. In 11 temperatures of decomposition, many only bounds and none on Cu or Ni, it was off by 264 K (51%; +264 K), or 135 K (26%; +84 K) with graphite, against 66 K. Those figures count as 650 °C the 2 that didn't grow below that, and the 7 that didn't decompose (1 with graphite)."], "members": [{"member": "Ir(100)", "note": "The precursor's carbon has no sink in the model's main runs, so any that stays shuts the face, and limits the growth by assumption. A lack of deposition by the precursor alone, or a window's upper end, is therefore no sign that it's stable. In the other limit, if its carbon can also become graphite with no barrier, which may be too easy, the precursor alone first goes on depositing at 300 °C in rev-vdW-DF2. Only bare C atoms and chains become graphite, so any other fragments can jam the face, and delay that by over 100 K.", "rev-vdW-DF2": 0.0, "r²SCAN+rVV10": 0.0, "optB88-vdW": 0.0, "RPBE": 0.0}, {"member": "Ir(111)", "note": "The precursor's carbon has no sink in the model's main runs, so any that stays shuts the face, and limits the growth by assumption. A lack of deposition by the precursor alone, or a window's upper end, is therefore no sign that it's stable. In the other limit, if its carbon can also become graphite with no barrier, which may be too easy, the precursor alone first goes on depositing at 450 °C in rev-vdW-DF2. Only bare C atoms and chains become graphite, so any other fragments can jam the face, and delay that by over 100 K.", "rev-vdW-DF2": 0.0, "r²SCAN+rVV10": 0.0, "optB88-vdW": 0.0, "RPBE": 0.0}, {"member": "Ir(211)", "note": "In the model all sites are alike, and each fragment and top has the best place that was found, so on this face every site can act as the step's edge, and the terraces have no paths of their own. As the precursor lands, a ligand already lets go of much of its hold on the metal, so its binding includes that, and its first barriers aren't those of the whole molecule. Whether a search finds such a form is partly chance, and can make similar precursors' binding differ by over 2 eV. The precursor's carbon has no sink in the model's main runs, so any that stays shuts the face, and limits the growth by assumption. A lack of deposition by the precursor alone, or a window's upper end, is therefore no sign that it's stable. In the other limit, if its carbon can also become graphite with no barrier, which may be too easy, the precursor alone first goes on depositing at 400 °C in rev-vdW-DF2. Only bare C atoms and chains become graphite, so any other fragments can jam the face, and delay that by over 100 K.", "rev-vdW-DF2": 0.0, "r²SCAN+rVV10": 0.0, "optB88-vdW": 0.0, "RPBE": 0.0}], "agreement": {"margin": 25.0, "all methods but RPBE": {"on_each_member's_sign": {"agree": 0, "disagree": 0, "too_close_to_tell": 3}, "on_each_pair's_order": {"agree": 0, "disagree": 0, "too_close_to_tell": 3}}, "all methods": {"on_each_member's_sign": {"agree": 0, "disagree": 0, "too_close_to_tell": 3}, "on_each_pair's_order": {"agree": 0, "disagree": 0, "too_close_to_tell": 3}}, "r²SCAN+rVV10 against rev-vdW-DF2": {"on_each_member's_sign": {"agree": 0, "disagree": 0, "too_close_to_tell": 3}, "on_each_pair's_order": {"agree": 0, "disagree": 0, "too_close_to_tell": 3}, "mean_difference": 0.0, "mean_absolute_difference_as_percent_of_the_mean_size": null, "mean_absolute_difference_in_changes_between_members_as_percent_of_their_mean_size": null}, "optB88-vdW against rev-vdW-DF2": {"on_each_member's_sign": {"agree": 0, "disagree": 0, "too_close_to_tell": 3}, "on_each_pair's_order": {"agree": 0, "disagree": 0, "too_close_to_tell": 3}, "mean_difference": 0.0, "mean_absolute_difference_as_percent_of_the_mean_size": null, "mean_absolute_difference_in_changes_between_members_as_percent_of_their_mean_size": null}, "RPBE against rev-vdW-DF2": {"on_each_member's_sign": {"agree": 0, "disagree": 0, "too_close_to_tell": 3}, "on_each_pair's_order": {"agree": 0, "disagree": 0, "too_close_to_tell": 3}, "mean_difference": 0.0, "mean_absolute_difference_as_percent_of_the_mean_size": null, "mean_absolute_difference_in_changes_between_members_as_percent_of_their_mean_size": null}}}]}